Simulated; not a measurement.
{"formula": "La2Cu2Ga", "space_group": "Cmmm", "property": "orbital make-up of the electronic states", "method": {"name": "r²SCAN, with Löwdin's projections of the states", "program": "our DFT code", "known_error": "In our tests on 61 crystals, our DFT code and VASP agreed within 0.05 eV on a centre and 1 point on a share nine times in ten, but another choice of orbitals often changes a share by 10 to 60% of itself, and typically moves a centre by 0.1 eV, or by 0.3 for an early metal's d and 0.7 for a metal's p."}, "notes": ["Our DFT code projects the states on free atoms' orbitals, made orthogonal by Löwdin's method, and our own script averages over energy, so counts and shares are approximate.", "A shell's centre is the mean energy of the middle 80% of its filled states, over all its element's atoms, and its marks are the means around their 10% and 90% points. Its count includes its share of the bonds, so a formally empty shell has one too.", "Energies are from the Fermi level, and states are counted down to −12 eV, or −17 for La 5d, Ga 4s and Ga 4p. A shell may have gaps between its marks, so its centre is a mean and needn't be a level. Weight in a distant band can pull a mark far out, and the centre too.", "Densities of states are of both spins, and are converged to about 5%, except beside narrow peaks and in dips. Those at the Fermi level are averaged over about 0.1 eV, so beside a steep edge they take in its tail.", "The rest of the states lies in shells that aren't named, such as most elements' outer s, or in no orbital, as between the atoms. Most metals' empty p shells aren't projected on, so their neighbours' counts and shares take in part of that weight.", "The d shell of La is wide enough to take in part of the neighbours' states, so its weight in the filled states and at the Fermi level can be too high.", "The f shell of La is empty in the free atom, so its count is mixed in from other states, and its weight in the filled states and at the Fermi level depends much on the projection."], "values": {"filled_shells": {"La 5d": {"electrons_per_atom": 2.3, "centre_eV": -2.1, "lower_mark_eV": -5.2, "upper_mark_eV": -0.3}, "La 4f": {"electrons_per_atom": 0.2, "centre_eV": -1.37, "lower_mark_eV": -3.8, "upper_mark_eV": -0.2}, "Cu 3d": {"electrons_per_atom": 9.7, "centre_eV": -3.23, "lower_mark_eV": -3.8, "upper_mark_eV": -2.6}, "Ga 4s": {"electrons_per_atom": 1.2, "centre_eV": -5.94, "lower_mark_eV": -6.7, "upper_mark_eV": -3.0}, "Ga 4p": {"electrons_per_atom": 2.1, "centre_eV": -1.48, "lower_mark_eV": -3.8, "upper_mark_eV": -0.3}}, "states_at_the_fermi_level_per_eV_per_atom": 0.67, "mean_states_per_eV_per_atom_in_ranges_from_the_fermi_level": {"−1.5 to 0 eV": 0.62, "−0.3 to 0 eV": 0.66, "0 to 0.3 eV": 0.77, "0 to 1.5 eV": 0.76}, "shares_at_the_fermi_level_percent": {"La 5d": 52, "Ga 4p": 18, "La 4f": 7, "Cu 3d": 5, "Ga 4s": 1, "the rest": 17}, "states_at_the_fermi_level_per_eV_per_atom_of_its_element": {"La 5d": 0.88, "La 4f": 0.12, "Cu 3d": 0.076, "Ga 4s": 0.037, "Ga 4p": 0.61}}, "structure": {"cell": {"a": 4.31, "b": 13.993, "c": 3.749}, "sites": [["La", "4i", 0, 0.1203, 0], ["Cu", "4j", 0, 0.298, 0.5], ["Ga", "2c", 0.5, 0, 0.5]], "relaxed_in": "r²SCAN", "starting_structure": "a guess, made by putting other elements into a known structure and scaling its cell"}, "ground_state": {"method": "r²SCAN", "program": "our DFT code", "energy_above_hull_meV_per_atom": 42, "magnetic_order": "none"}, "notes_on_the_results": {"notes": ["Within 1.5 eV of the Fermi level the density of states, per eV and atom and averaged over about 0.1 eV, is highest (1.05) at +0.70 eV. It stays above half of that from −1.73 to +1.23 eV, which reaches beyond those 1.5 eV. Within 1.5 eV of the Fermi level it is lowest (0.52) at +1.25 eV."]}, "run_times": {"this_property": ["Our DFT code, r²SCAN single point with density of states (5 atoms, 810 k-points, 4,608-point k-mesh for the density of states): 19 s on 16 vCPUs (AMD EPYC)."]}}